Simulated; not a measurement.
{"formula": "Nb5ZnSn3", "space_group": "P6_3/mcm", "property": "Bader charges", "method": {"name": "r²SCAN, with Bader's analysis of the density", "program": "our DFT code", "known_error": "In our tests on over 100 crystals, our DFT code's and VASP's mean charges of an element differed by 0.01 e in the median, and by about 0.3 e at most, in perchlorates, where our DFT code's match a calculation with all the electrons."}, "notes": ["Sites are numbered by element in the order of the structure's list, and are given only where an element's atoms differ by 0.05 e or more.", "A Bader charge is not an oxidation state: in a salt it's usually smaller, and in an alloy it also counts how the atoms share the space.", "Our own script averages the atoms' charges, and gives any maximum of the density on a bond between two like atoms of a non-metal or metalloid to those atoms.", "Electrons between the atoms, as in an electride, count as an atom's unless the density has a maximum there.", "The values leave out spin–orbit coupling."], "values": {"mean_charges_e": {"Nb": 0.69, "Zn": -0.7, "Sn": -0.92}, "charges_of_unlike_sites_e": {"Nb1": 0.6, "Nb2": 0.76}, "mean_basin_volumes_Å3": {"Nb": 16.6, "Zn": 15.6, "Sn": 22.7}}, "structure": {"cell": {"a": 8.304, "c": 5.582}, "sites": [["Nb", "4d", "1/3", "2/3", 0], ["Nb", "6g", 0.2697, 0, 0.25], ["Zn", "2b", 0, 0, 0], ["Sn", "6g", 0.6131, 0, 0.25]], "relaxed_in": "r²SCAN", "starting_structure": "a guess, made by putting other elements into another crystal's structure, and relaxing or resizing it with learned potentials"}, "ground_state": {"method": "r²SCAN", "program": "our DFT code", "energy_above_hull_meV_per_atom": 0, "magnetic_order": "none"}, "run_times": {"this_property": ["Our DFT code, r²SCAN single point with Bader charges (18 atoms, 324 k-points): 86 s on 4 vCPUs (Intel Xeon)."]}}